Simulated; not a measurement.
{"formula": "BaNb3S6", "space_group": "P6_3/mcm", "property": "plasma frequency and Fermi velocity", "method": {"name": "r²SCAN", "program": "The DFT code and BoltzTraP2 26.3.1", "known_error": "In our tests on 28 metals, its plasma frequencies missed the measured ones by 13% in the median and were mostly too high, most of all in the magnets Fe and FeSn, at 1.7 and 2.6 times the measured."}, "notes": ["BoltzTraP2 interpolated the bands from 1656 irreducible k-points. The sums over the Fermi surface are at 300 K, without spin–orbit coupling. The plasma frequency is Drude's, unscreened. All electrons are taken to have one mean free path λ, which isn't calculated. Correlations that make electrons heavier are left out."], "values": {"plasma_frequency_eV": 1.93, "rms_fermi_velocity_1e5_m_per_s": 3.04, "resistivity_times_mean_free_path_1e-16_ohm_m2": 40.7, "lowest_plasma_frequency_eV": 0.35, "highest_plasma_frequency_eV": 2.35, "resistivity_times_mean_free_path_along_best_axis_1e-16_ohm_m2": 27.6, "resistivity_times_mean_free_path_along_worst_axis_1e-16_ohm_m2": 927}, "structure": {"cell": {"a": 5.856, "c": 15.876}, "sites": [["Ba", "2b", 0, 0, 0], ["Nb", "2a", 0, 0, 0.25], ["Nb", "4c", "1/3", "2/3", 0.25], ["S", "12k", 0.3361, 0, 0.1528]], "relaxed_in": "r²SCAN", "starting_structure": "a guess, made by putting other elements into another crystal's structure, and relaxing or resizing it with learned potentials"}, "ground_state": {"method": "r²SCAN", "program": "dft", "energy_above_hull_meV_per_atom": 0, "magnetic_order": "none"}, "notes_on_the_results": {"notes": ["The plasma frequency is 2.35 eV in the ab plane and 0.35 along c, with a root mean square of 1.93. On their own k-mesh, these sums have 0.36 states per eV and atom at the Fermi level.", "The resistivity times λ is 27.6 × 10⁻¹⁶ Ω m² in the ab plane and 927 along c, with a harmonic mean of 40.7."]}, "run_times": {"this_property": ["r²SCAN single point with band energies, 12 runs (20 atoms, 147 k-points): from 9 s (bands at 20 k-points) to 64 s (bands at 828 k-points) on 16 vCPUs (AMD EPYC), summing to 7.2 min.", "BoltzTraP2, band interpolation and Boltzmann transport, 6 runs (20 atoms, 6 bands): from 3 s (20 irreducible k-points) to 30 s (1,656 irreducible k-points) on 4 vCPUs (AMD EPYC), summing to 50 s.", "Together these used 2.0 vCPU-hours."]}}